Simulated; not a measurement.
{"material": "amorphous Si₅₂Ta₃₇La₁₁ oxynitride with 26% N", "family": "silicate, aluminate and oxynitride glasses", "design": {"Al": 0, "Mg": 0, "Sr": 0, "La": 11, "Y": 0, "Sc": 0, "Ta": 37, "Ti": 0, "nitrogen": 26}, "nominal_atomic_percent": {"Si": 18.02, "Ta": 12.82, "La": 3.81, "O": 48.35, "N": 16.99}, "method": "One small cell of this glass, which a learned potential quenched from the melt. r²SCAN in the DFT code relaxed the atoms without spin, in a cell whose volume the potential had set, and HSE06 was run on the result. A gap lies between a cell's highest filled and lowest empty levels at Γ, so tail and defect states count. The formation energy is from the elements' crystals and O₂ and N₂ molecules, with no correction. The quench is many orders of magnitude faster than any real melt's, and the glass has no hydrogen or pores, so a deposited film may be denser or lighter. This composition may crystallise, unmix or lose nitrogen when it is really melted.", "check_against_measurements": "None of these values has been checked against measurements.", "atoms_in_the_cell": {"La": 3, "N": 13, "O": 38, "Si": 14, "Ta": 10}, "shows_crystalline_order": false, "formation_energy_ev_per_atom": -2.459, "r2scan_gap_ev": 2.378, "hse06_gap_ev": 3.253, "relaxation": {"converged": true, "steps": 11, "energy_change_ev": -0.341, "largest_force_left_ev_per_angstrom": 0.06}, "structure_from_the_learned_potential": {"cubic_cell_side_angstrom": 10.38, "positions_angstrom": {"La": [[8.699, 1.385, 7.536], [8.366, 2.671, 4.063], [7.018, 3.278, 0.25]], "N": [[5.746, 8.031, 7.418], [5.993, 9.085, 2.988], [0.711, 1.807, 8.566], [6.836, 0.089, 6.511], [6.564, 9.57, 0.187], [8.343, 7.153, 10.207], [2.969, 8.107, 3.579], [3.466, 5.905, 6.145], [4.232, 0.27, 5.044], [8.275, 7.236, 2.949], [5.533, 6.421, 9.54], [8.245, 8.436, 7.943], [6.038, 4.958, 6.627]], "O": [[3.386, 5.134, 3.369], [0.543, 6.292, 5.84], [1.668, 10.251, 5.573], [5.695, 6.766, 4.218], [4.704, 4.575, 1.063], [3.506, 0.108, 1.803], [5.546, 2.395, 6.037], [5.501, 1.564, 1.053], [3.393, 2.653, 2.193], [1.65, 4.291, 7.999], [0.88, 8.535, 1.549], [5.465, 3.87, 3.571], [0.594, 0.21, 3.169], [8.785, 9.825, 1.948], [8.779, 5.031, 1.397], [8.356, 5.646, 5.189], [6.415, 6.331, 1.556], [6.683, 2.851, 8.401], [0.384, 0.509, 0.559], [3.179, 1.913, 10.043], [0.413, 3.136, 0.624], [0.477, 6.339, 3.136], [3.004, 6.96, 8.404], [6.586, 1.076, 3.967], [3.792, 7.115, 1.163], [10.112, 8.75, 4.814], [8.334, 3.419, 6.383], [7.868, 1.934, 1.902], [2.472, 2.342, 6.175], [8.791, 1.949, 9.816], [9.613, 0.998, 5.289], [0.022, 3.589, 3.365], [4.201, 3.678, 8.098], [1.741, 5.472, 1.196], [3.288, 0.647, 7.647], [7.546, 8.18, 5.213], [0.274, 6.923, 8.479], [8.416, 5.67, 7.901]], "Si": [[7.82, 4.95, 6.563], [5.827, 0.883, 5.415], [8.044, 6.545, 1.407], [5.01, 6.171, 0.728], [7.101, 8.828, 6.671], [9.066, 7.039, 8.613], [5.585, 3.373, 7.34], [3.858, 1.537, 1.06], [4.194, 3.991, 2.527], [0.021, 1.836, 10.083], [0.031, 9.931, 1.787], [0.289, 10.286, 4.743], [6.864, 7.819, 3.735], [2.929, 0.773, 6.066]], "Ta": [[2.094, 7.198, 2.15], [0.243, 4.536, 1.84], [4.726, 6.465, 7.726], [9.656, 6.958, 4.507], [4.742, 5.333, 4.848], [6.978, 0.148, 1.834], [6.742, 8.146, 9.373], [1.68, 5.993, 7.366], [2.492, 2.399, 8.21], [4.11, 9.561, 3.358]]}}, "structure_relaxed_by_dft": {"cubic_cell_side_angstrom": 10.38, "positions_angstrom": {"La": [[8.626, 1.37, 7.554], [8.669, 2.591, 4.054], [7.002, 3.272, 0.251]], "N": [[5.745, 7.975, 7.397], [5.992, 9.119, 3.045], [0.737, 1.735, 8.555], [6.829, 0.042, 6.486], [6.607, 9.592, 0.251], [8.297, 7.145, 10.181], [2.94, 8.144, 3.668], [3.414, 5.863, 6.135], [4.276, 0.298, 4.995], [8.263, 7.27, 2.923], [5.475, 6.522, 9.563], [8.227, 8.441, 7.951], [6.03, 4.934, 6.545]], "O": [[3.273, 5.307, 3.3], [0.497, 6.307, 5.836], [1.741, 10.201, 5.59], [5.69, 6.789, 4.245], [4.624, 4.608, 1.057], [3.472, 0.142, 1.851], [5.542, 2.343, 6.08], [5.487, 1.586, 1.166], [3.258, 2.713, 2.139], [1.65, 4.28, 7.923], [0.892, 8.537, 1.632], [5.195, 3.868, 3.63], [0.598, 0.267, 3.22], [8.802, 9.857, 2.017], [8.792, 5.058, 1.407], [8.39, 5.564, 5.093], [6.417, 6.246, 1.542], [6.703, 2.895, 8.4], [0.397, 0.534, 0.619], [3.23, 1.893, 10.031], [0.36, 3.18, 0.489], [0.434, 6.329, 3.118], [2.977, 6.934, 8.392], [6.707, 1.122, 3.969], [3.817, 7.185, 1.253], [10.155, 8.732, 4.779], [8.326, 3.387, 6.313], [7.898, 1.968, 1.892], [2.496, 2.305, 6.183], [8.776, 1.875, 9.809], [9.688, 0.935, 5.384], [0.239, 3.595, 3.273], [4.203, 3.704, 8.083], [1.748, 5.528, 1.155], [3.35, 0.616, 7.65], [7.606, 8.112, 5.228], [0.235, 6.841, 8.484], [8.364, 5.686, 7.807]], "Si": [[7.817, 4.917, 6.479], [5.883, 0.889, 5.378], [8.031, 6.547, 1.402], [4.98, 6.193, 0.752], [7.102, 8.795, 6.668], [9.027, 7.014, 8.58], [5.58, 3.368, 7.333], [3.835, 1.557, 1.095], [4.019, 4.072, 2.503], [0.008, 1.797, 10.058], [0.062, 9.948, 1.847], [0.357, 10.252, 4.786], [6.874, 7.836, 3.751], [2.989, 0.752, 6.069]], "Ta": [[2.121, 7.19, 2.254], [0.279, 4.541, 1.74], [4.714, 6.446, 7.737], [9.656, 6.947, 4.498], [4.7, 5.36, 4.855], [7.015, 0.206, 1.883], [6.729, 8.174, 9.414], [1.657, 5.986, 7.358], [2.503, 2.334, 8.199], [4.104, 9.567, 3.376]]}}, "run_times": ["a learned potential's quench at 7 K/ps in LAMMPS, 4 melts to a run, 4 runs (398 to 401 atoms): 4,257 to 4,298 s each on 4 vCPUs (AMD EPYC).", "a learned potential's quench of 6 small cells in LAMMPS (78 atoms): 210 s on 4 vCPUs (AMD EPYC).", "r²SCAN relaxation, 6 runs (78 to 81 atoms): 30 to 137 s each on 16 vCPUs (AMD EPYC).", "r²SCAN single point, 6 runs (78 to 81 atoms): 5 to 10 s each on 16 vCPUs (AMD EPYC, Intel Xeon).", "HSE06 single point, 6 runs (78 to 81 atoms): 12 to 32 s each on 16 vCPUs (AMD EPYC, Intel Xeon)."]}